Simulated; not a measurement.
{"reaction": "Pt(acac)2 + (CH3)3CNH2 → Pt((CH3)3CNH)(acac) + Hacac", "what": "Protolysis in the gas: the (CH3)3CNH of (CH3)3CNH2 takes the place of acac on Pt, and that leaves with its H.", "abbreviations": {"Hacac": "acetylacetone (enol), C5H8O2", "acac": "acetylacetonate, C5H7O2"}, "about": "One reaction of two uncharged molecules in the gas. The first is a precursor for atomic layer or chemical vapour deposition, a fragment of one or the product of its earlier exchanges, and the other a co-reactant, etchant, by-product or radical that it may meet. Such reactions run where doses overlap, and are only analogues of those on a surface. The reaction was listed by rule, so the same pair may react faster in another way, and its molecules may never have been made. Each is taken as a monomer, though some, such as BH3 and many of Al's, dimerise. Formulas show which atoms are joined, and no multiple bonds.", "method": {"program": "PySCF 2.15.1, in Gaussian basis sets with density fitting. Elements beyond Kr have scalar-relativistic core potentials, and lighter ones no relativity.", "search": "The learned potential OrbMol-v2 searched each molecule's shapes, conformers and spins. It sought the path from random guesses with the bonds half made, and by drawing the free molecules together, and followed each saddle down on both sides. Isomers of one complex are taken to interconvert freely.", "structures": "The lowest few forms of each molecule and the lowest path's saddles were relaxed in ωB97X-D3(BJ), in def2-TZVP with def2-SVP on C and H. So were that path's intermediates, and the reactants' complex and the deepest one where the potential binds them by over 34 kJ/mol, in one whole spin. That functional also gave the harmonic vibrations (by finite differences), the dipoles, the Mayer bond orders and the Hirshfeld charges, whose free atoms are spherical, spin-restricted Hartree–Fock ones.", "energies": "Single points on those structures in def2-TZVPD, with no counterpoise correction. ωB97M-V is the main method, and each molecule has the spin that is lowest in it. Open shells are unrestricted, and so is a singlet saddle, pair's complex or molecule with a partly filled d shell, where ωB97X-D3(BJ) finds that lower. Those states were tested for stability only in that functional, from which the others start. The d⁰ molecules of Cr, Ru and Os were tested too, unless a doubt says otherwise, but are taken as open shells only where all four functionals prefer that by 8 kJ/mol or more, since exact exchange favours it. Other singlet molecules are restricted and untested. r²SCAN has no exact exchange, and usually puts barriers too low. Spin–orbit coupling is left out, but for the levels of free O, OH and halogen atoms, which are from separate first-order PBE0 runs in our DFT code.", "thermal_terms": "Ideal gases at 1 bar, of rigid rotors with unscaled harmonic vibrations, each in one conformer. The entropy of modes under about 100 cm⁻¹ is damped by Grimme's formula. All the methods share these terms.", "rates": "Transition-state theory from the free reactants over each saddle, with Eckart's tunnelling. That is in series with their meeting, as hard spheres 5 Å across, and with the products' parting, by detailed balance with such a meeting (or for a single product, with its falling apart at kT/h). They're forward rates, in the limit of high pressure, with any complex in a steady state. An error of 10 kJ/mol changes one eightfold at 300 °C. The shared entropies' error can be tenfold too, and isn't in the spread."}, "known_errors": ["Against measurements on small molecules, ωB97M-V missed three of our five marks. Its reaction enthalpies are off by 7 kJ/mol on average (8%) in 27 cases with no transition metal, which passed, and by 20 (24%) in 14 with one, which missed. Its 16 rates of abstraction are off threefold on average, which passed. Its 12 other rates are off twentyfold, and their changes between like cases by 106%, which missed. The worst are its only two of transition metals: Ti(NMe2)4 with NH3 is ten million times too slow, for no known reason, and Fe(CO)4 with H2, which changes spin, 20,000 times too fast. Its 20 activation energies are off by 7 kJ/mol (42%), which missed. In that order CCSD(T), which lacks that Ti case, is off by 6%, 16%, elevenfold, eightfold and 21%. Four more cases have no calculated rate. Nearly all the rates are of silanes and germanes, and none is of Mo, W, Ru, Rh or Ir, nor of an exchange between centres, a silylation, an addition to an oxo or a transfer of O.", "In 47 random cases with a rate, most of them small, a separate search from other random starts gave one over ten times higher in 1 (2%), by 300,000 times, and over ten times lower in 2.", "DFT refines only the potential's lowest saddle for a stage, unless that fails. "], "molecules": {"Pt(acac)2": {"spin": "singlet", "reacting_bonds": ["Pt–O 1.99 Å, order 0.60; summed over that group's 2 donor atoms, 1.21"], "charges_e": ["Pt +0.34"], "dipole_D": 0.0, "symmetry_number": 4}, "(CH3)3CNH2": {"spin": "singlet", "reacting_bonds": ["H–N 1.02 Å, order 0.99"], "dipole_D": 1.29, "symmetry_number": 1}, "Pt((CH3)3CNH)(acac)": {"spin": "singlet", "reacting_bonds": ["Pt–N 1.86 Å, order 1.45"], "charges_e": ["Pt +0.24"], "dipole_D": 1.0, "symmetry_number": 1}, "Hacac": {"spin": "singlet", "reacting_bonds": ["H–O 1.01 Å, order 0.86"], "dipole_D": 3.23, "symmetry_number": 1}}, "reaction_enthalpy_at_298_K_kJ_mol": {"ωB97M-V": 150.4, "PW6B95-D3(BJ)": 141.2, "PBE0-D3(BJ)": 138.2, "r²SCAN-D4": 136.5, "range": "13.9 kJ/mol, 10% of their mean size", "signs": "agree"}, "of_which_zero_point_kJ_mol": -3.3, "reaction_entropy_at_298_K_J_mol_K": 34.7, "ωB97M-V_reaction_free_energy_at_1_bar_kJ_mol": {"100 °C": 137.6, "200 °C": 134.6, "300 °C": 131.6, "400 °C": 128.7}, "paths": [{"whole_spin": "singlet", "tries": 128, "path": "The lowest found. A lower one may exist.", "stages": [{"saddle_between": "the reactants' complex and the products' complex, by descents on the potential, whose saddle is like this one", "imaginary_mode_cm-1": "70i", "enthalpy_over_the_free_reactants_at_298_K_kJ_mol": {"ωB97M-V": 80.5, "PW6B95-D3(BJ)": 82.9, "PBE0-D3(BJ)": 77.9, "r²SCAN-D4": 74.5, "range": "8.4 kJ/mol, 11% of their mean size", "signs": "agree"}, "of_which_zero_point_kJ_mol": 0.3, "entropy_at_298_K_J_mol_K": -178.6, "parting": ["Pt–O 2.03 Å, order 0.47", "H–N 2.21 Å, order 0.04"], "forming": ["Pt–N 2.00 Å, order 0.88", "H–O 0.99 Å, order 0.81"], "other_bonds_between_the_two": ["Pt–H 2.14 Å, order 0.19"], "charge_on_the_first_reactants_atoms_e": 0.16, "structure_Å": "Pt 0.00 0.00 0.00; C -0.25 -1.21 4.15; H 0.38 -1.88 4.76; H -0.25 -0.20 4.60; H -1.29 -1.57 4.16; C 0.23 -1.11 2.72; O -0.45 -0.32 1.99; C 1.34 -1.87 2.31; H 1.81 -2.50 3.07; C 1.91 -1.91 1.03; C 3.10 -2.79 0.77; H 3.94 -2.17 0.41; H 3.42 -3.34 1.67; H 2.85 -3.51 -0.03; O 1.53 -1.26 0.00; C -3.01 3.08 -0.44; H -4.11 3.10 -0.51; H -2.61 3.80 -1.18; H -2.69 3.39 0.56; C -2.44 1.71 -0.75; O -1.51 1.35 0.00; C -3.06 1.04 -1.86; H -3.81 1.64 -2.38; C -2.97 -0.26 -2.32; C -3.86 -0.75 -3.42; H -4.42 -1.63 -3.08; H -3.24 -1.06 -4.27; H -4.57 0.03 -3.75; O -2.19 -1.22 -1.88; C 2.55 1.43 -1.61; H 3.06 0.47 -1.78; H 2.41 1.54 -0.52; H 3.20 2.25 -1.96; C 1.19 1.45 -2.32; C 1.41 1.35 -3.84; H 0.44 1.36 -4.37; H 2.03 2.18 -4.21; H 1.92 0.41 -4.10; C 0.47 2.76 -2.01; H -0.51 2.79 -2.52; H 1.06 3.62 -2.37; H 0.31 2.88 -0.93; N 0.33 0.31 -1.94; H 0.81 -0.52 -2.27; H -1.45 -0.86 -1.32"}], "lowest_complexes_found": [{"what": "an intermediate that of the reacting bonds has only the old H–N and the new Pt–N, off the path that was found", "enthalpy_over_the_free_reactants_at_298_K_kJ_mol": {"ωB97M-V": -80.5, "PBE0-D3(BJ)": -76.3, "r²SCAN-D4": -62.9, "range": "17.6 kJ/mol, 24% of their mean size", "signs": "agree"}, "entropy_at_298_K_J_mol_K": -165.8, "parting": ["Pt–O 3.43 Å, order 0.04; summed over that group's 2 donor atoms, 0.07", "H–N 1.03 Å, order 0.91"], "forming": ["Pt–N 2.06 Å, order 0.67", "H–O 1.94 Å, order 0.08"], "charge_on_the_first_reactants_atoms_e": -0.2}, {"what": "the reactants' complex", "enthalpy_over_the_free_reactants_at_298_K_kJ_mol": {"ωB97M-V": -33.5, "PW6B95-D3(BJ)": -27.8, "PBE0-D3(BJ)": -30.7, "r²SCAN-D4": -23.5, "range": "10.0 kJ/mol, 35% of their mean size", "signs": "agree"}, "entropy_at_298_K_J_mol_K": -169.5, "parting": ["Pt–O 1.99 Å, order 0.59", "H–N 1.04 Å, order 0.91"], "forming": ["Pt–N 2.04 Å, order 0.69", "H–O 1.96 Å, order 0.09"], "charge_on_the_first_reactants_atoms_e": -0.2}]}], "rates": {"°C": [100, 200, 300, 400], "log10_rate_constant_cm3_per_molecule_and_s": {"ωB97M-V": [-28.9, -24.9, -23.1, -21.9], "PW6B95-D3(BJ)": [-27.8, -24.9, -23.3, -22.1], "PBE0-D3(BJ)": [-27.3, -24.4, -22.8, -21.7], "r²SCAN-D4": [-27.0, -24.0, -22.5, -21.4], "range": [1.9, 0.9, 0.8, 0.7]}, "ωB97M-V_log10_chance_per_collision": [-19.3, -15.4, -13.6, -12.5], "ωB97M-V_limited_at_300_°C_by": "a saddle", "ωB97M-V_tunnelling_factor_at_the_highest_saddle": [1.0, 1.0, 1.0, 1.0]}, "notes_on_the_results": {"doubts": ["A complex didn't converge in PW6B95-D3(BJ)."]}, "run_times": ["search over shapes, conformers and spins, with the learned potential OrbMol-v2, 2 runs (29 to 30 atoms): 145 to 238 s each on 16 vCPUs (AMD EPYC).", "ωB97X-D3(BJ) relaxations and vibrations, and single points in four functionals, in PySCF, 2 runs (29 to 30 atoms): 3,255 to 8,419 s each on 16 vCPUs (AMD EPYC).", "search over shapes, conformers and spins, with the learned potential OrbMol-v2, 2 runs (15 to 16 atoms): 31 to 67 s each on 4 vCPUs (AMD EPYC).", "ωB97X-D3(BJ) relaxations and vibrations, and single points in four functionals, in PySCF (16 atoms): 340 s on 4 vCPUs (AMD EPYC).", "ωB97X-D3(BJ) relaxations and vibrations, and single points in four functionals, in PySCF (15 atoms): 399 s on 8 vCPUs (AMD EPYC).", "search for a reaction's path, with the learned potential OrbMol-v2 (45 atoms): 6,388 s on 16 vCPUs (AMD EPYC).", "ωB97X-D3(BJ) saddle search and vibrations, and single points in four functionals, in PySCF (45 atoms): 17,394 s on 32 vCPUs (AMD EPYC).", "ωB97X-D3(BJ) relaxation of a complex, its vibrations, and single points in four functionals, in PySCF, 2 runs (45 atoms): 13,405 to 33,964 s each on 32 vCPUs (AMD EPYC)."]}